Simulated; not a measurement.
{"series": "The (100) films of Ni2Si (δ phase) with both faces ending in Ni that, as cut, lies 0.63 Å above the next layer, of Ni", "what_changes": "the thickness", "about": "These values are gathered from the members' own records, and the series may have further members that aren't given here. A pair of members is compared in the methods that have both. The methods disagree on it if two put it in opposite orders, each by more than any stated margin, and it's otherwise too close to tell if one is within that margin. Signs are counted likewise. A percentage is null where the mean size is within the margin. Agreement between methods doesn't show that they're right.", "quantities": [{"quantity": "the ballistic conductance per area along [010], in 1/(fΩ m²)", "methods_and_checks": ["Plane-wave DFT in VASP, for perfect, free-standing cuts through the crystal, relaxed in r²SCAN in their shortest repeat, and scaled to each other method's lattice. Sizes are nominal. The ballistic conductance counts the open channels at 300 K, and isn't a resistivity. It hasn't been checked against measurements."], "members": [{"member": "0.49 nm, of Ni8Si4", "r²SCAN": 0.83, "PBEsol": 0.836, "RPBE": 0.792}, {"member": "0.74 nm, of Ni12Si6", "r²SCAN": 0.767, "PBEsol": 0.781, "RPBE": 0.755}, {"member": "1.23 nm, of Ni20Si10", "r²SCAN": 0.51, "PBEsol": 0.524, "RPBE": 0.521}], "agreement": {"margin": 0.02, "all methods": {"on_each_member's_sign": {"agree": 3, "disagree": 0}, "on_each_pair's_order": {"agree": 3, "disagree": 0}}, "PBEsol against r²SCAN": {"on_each_member's_sign": {"agree": 3, "disagree": 0}, "on_each_pair's_order": {"agree": 3, "disagree": 0}, "mean_difference": 0.0113, "mean_absolute_difference_as_percent_of_the_mean_size": 1.6, "mean_absolute_difference_in_changes_between_members_as_percent_of_their_mean_size": 2.5}, "RPBE against r²SCAN": {"on_each_member's_sign": {"agree": 3, "disagree": 0}, "on_each_pair's_order": {"agree": 3, "disagree": 0}, "mean_difference": -0.013, "mean_absolute_difference_as_percent_of_the_mean_size": 2.9, "mean_absolute_difference_in_changes_between_members_as_percent_of_their_mean_size": 15.3}}}, {"quantity": "the ballistic conductance per area along [001], in 1/(fΩ m²)", "methods_and_checks": ["Plane-wave DFT in VASP, for perfect, free-standing cuts through the crystal, relaxed in r²SCAN in their shortest repeat, and scaled to each other method's lattice. Sizes are nominal. The ballistic conductance counts the open channels at 300 K, and isn't a resistivity. It hasn't been checked against measurements."], "members": [{"member": "0.49 nm, of Ni8Si4", "r²SCAN": 0.753, "PBEsol": 0.746, "RPBE": 0.692}, {"member": "0.74 nm, of Ni12Si6", "r²SCAN": 0.545, "PBEsol": 0.555, "RPBE": 0.515}, {"member": "1.23 nm, of Ni20Si10", "r²SCAN": 0.348, "PBEsol": 0.354, "RPBE": 0.35}], "agreement": {"margin": 0.02, "all methods": {"on_each_member's_sign": {"agree": 3, "disagree": 0}, "on_each_pair's_order": {"agree": 3, "disagree": 0}}, "PBEsol against r²SCAN": {"on_each_member's_sign": {"agree": 3, "disagree": 0}, "on_each_pair's_order": {"agree": 3, "disagree": 0}, "mean_difference": 0.003, "mean_absolute_difference_as_percent_of_the_mean_size": 1.4, "mean_absolute_difference_in_changes_between_members_as_percent_of_their_mean_size": 4.2}, "RPBE against r²SCAN": {"on_each_member's_sign": {"agree": 3, "disagree": 0}, "on_each_pair's_order": {"agree": 3, "disagree": 0}, "mean_difference": -0.0297, "mean_absolute_difference_as_percent_of_the_mean_size": 5.7, "mean_absolute_difference_in_changes_between_members_as_percent_of_their_mean_size": 15.6}}}, {"quantity": "the excess energy over the bulk and any surplus element, for the nominal surface, as a mean of both faces, in J/m²", "methods_and_checks": ["Plane-wave DFT in VASP, for perfect, free-standing cuts through the crystal, relaxed in r²SCAN in their shortest repeat, and scaled to each other method's lattice. Sizes are nominal. The ballistic conductance counts the open channels at 300 K, and isn't a resistivity. It hasn't been checked against measurements."], "members": [{"member": "0.49 nm, of Ni8Si4", "r²SCAN": 1.96, "PBEsol": 2.12, "RPBE": 1.58}, {"member": "0.74 nm, of Ni12Si6", "r²SCAN": 1.98, "PBEsol": 2.13, "RPBE": 1.57}, {"member": "1.23 nm, of Ni20Si10", "r²SCAN": 1.97, "PBEsol": 2.12, "RPBE": 1.57}], "agreement": {"margin": 0.03, "all methods": {"on_each_member's_sign": {"agree": 3, "disagree": 0}, "on_each_pair's_order": {"agree": 0, "disagree": 0, "too_close_to_tell": 3}}, "PBEsol against r²SCAN": {"on_each_member's_sign": {"agree": 3, "disagree": 0}, "on_each_pair's_order": {"agree": 0, "disagree": 0, "too_close_to_tell": 3}, "mean_difference": 0.153, "mean_absolute_difference_as_percent_of_the_mean_size": 7.8, "mean_absolute_difference_in_changes_between_members_as_percent_of_their_mean_size": null}, "RPBE against r²SCAN": {"on_each_member's_sign": {"agree": 3, "disagree": 0}, "on_each_pair's_order": {"agree": 0, "disagree": 0, "too_close_to_tell": 3}, "mean_difference": -0.397, "mean_absolute_difference_as_percent_of_the_mean_size": 20.1, "mean_absolute_difference_in_changes_between_members_as_percent_of_their_mean_size": null}}}]}